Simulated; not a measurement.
{"material": "P6₃mc CuI(11-20) on F-43m AlSb(110)", "family": "junctions of semiconductors and insulators", "design": {"substrate": "AlSb", "film": "CuI P6_3mc", "fit": 1}, "method": "One abrupt interface between two stoichiometric slabs in vacuum, at 0 K, with the film strained to the substrate. Indices are on the axes of each space group's standard setting. Each crystal was relaxed beforehand in r²SCAN+rVV10 in VASP. The learned potential PET-MAD ranked its faces and endings, and with D3 chose the arrangement, and but for magnetic metals and some other magnets set the film's thinning and inner displacements and each slab's far face, which DFT holds as they are. r²SCAN+rVV10 in our DFT code (PAW, 480 eV, dipole correction) relaxed up to 6 Å on each side of the interface, and the same atoms of each slab alone, for up to three pairs of endings. The values are those of the pair with the highest work of separation less the cost of its two cuts, which is the potential's less what the bare slabs gain in DFT. Band edges are those of the unstrained bulk crystals in HSE06, plus any spin–orbit shift from r²SCAN in VASP, lined up by the atoms' potentials in each slab's middle, and followed to the interface along any field there.", "check_against_measurements": {"summary": "The valence offsets were compared with published measurements on 103 pairs, whatever face was measured, and the conduction offsets on 40, many of them derived from measured gaps. They were 0.91 and 0.93 eV off (root mean square). Half of the valence offsets were within 0.38 eV, but 19 missed by over 1 eV, and the worst by 3.9 eV. Sorted afterwards, those with a face that is said to be made neutral by a partly filled plane, or with a warning of a field, did no better than predicting no change, and those with a gap of over 6 eV were about 1.2 eV off. The work and the dipole are unchecked. About a fifth of the library was added after this comparison: most of its magnets, ordered alloys and semimetals, every crystal of over 24 atoms, and those with Pr, Nd or a noble gas.", "properties": {"valence offset": {"bar": "missed, with a mean error in a change of 0.92 eV, against a bar of 0.35 and 1.76 for predicting no change", "least_change_taken_as_resolved": "0.95 eV"}, "conduction offset": {"bar": "missed, with a mean error in a change of 0.70 eV, against a bar of 0.35 and 1.42 for predicting no change", "least_change_taken_as_resolved": "0.95 eV"}}}, "known_limit": "Our DFT code often warns that a k-mesh, which is shifted off Γ, lacks the crystal's symmetry. For 107 bulk crystals with that warning, the HSE06 gaps were within 0.1 eV of VASP's. Its effect on the slabs is untested.", "warnings": ["Nothing tests how far the two crystals would react in time, or whether this interface could be grown. Other faces, endings or oxygen contents can give very different values."], "caution": "Some of these results are doubtful; see the notes after them.", "substrate": {"formula": "AlSb", "space_group": "F-43m", "lattice_lengths_A": [6.165, 6.165, 6.165], "face": "(110)", "cells_in_the_ending": 1, "outer_planes_before_relaxing": "AlSb, AlSb at 2.2 Å", "on_the_relaxed_bare_face": "each element's outermost atom lies at a depth of 0.0 Å for Sb and 0.8 Å for Al", "hse06_gap_eV": 1.55, "r2scan_rvv10_gap_without_spin_orbit_coupling_eV": 1.45, "spin_orbit_coupling_included": true, "bare_ionisation_energy_eV": 5.07, "bare_electron_affinity_eV": 3.51}, "film": {"formula": "CuI", "space_group": "P6_3mc", "lattice_lengths_A": [4.216, 4.216, 6.964], "face": "(11-20)", "cells_in_the_ending": 1, "outer_planes_before_relaxing": "Cu₂I₂, Cu₂I₂ at 2.1 Å", "on_the_relaxed_bare_face": "each element's outermost atom lies at a depth of 0.0 Å for I and 1.2 Å for Cu", "note": "The lattice lengths are the unstrained crystal's, and the bare levels the strained film's.", "hse06_gap_eV": 2.59, "r2scan_rvv10_gap_without_spin_orbit_coupling_eV": 1.72, "spin_orbit_coupling_included": true, "bare_ionisation_energy_eV": 5.43, "bare_electron_affinity_eV": 2.83}, "fit": "3 cells of CuI(11-20) on 6 of AlSb(110), with [1-100] along [1-1-2], in 161.3 Å² and 240 atoms; the film is strained by +3.4% and +2.2% in the plane and −2.5% along its normal", "values": {"valence_offset_eV": -0.69, "conduction_offset_eV": 0.35, "work_of_separation_J_per_m2": 0.4, "shortest_distance_across_A": 2.49, "interface_dipole_eV": -0.33, "alignment": "straddling (type I), with the lower conduction edge in AlSb and the higher valence edge in AlSb"}, "standard_errors": {}, "definitions": {"valence_offset_eV": "The film's valence edge less the substrate's.", "conduction_offset_eV": "The film's conduction edge less the substrate's.", "work_of_separation_J_per_m2": "The energy to part the interface into two relaxed slabs, with the film still strained.", "shortest_distance_across_A": "The shortest distance between an atom of the substrate and one of the film.", "interface_dipole_eV": "How far joining raises the film's levels against the substrate's, from where a common vacuum level puts them."}, "search": ["the learned potential PET-MAD, with D3's dispersion, relaxed 32 placings, and has a work of separation of 0.38 J/m² for this one", "AlSb ends, before relaxing and in one cell of its face, in AlSb, AlSb at 2.2 Å", "CuI ends, before relaxing and in one cell of its face, in Cu₂I₂, Cu₂I₂ at 2.1 Å"], "other_endings": [], "bonding": "shortest distance across 2.49 Å (Cu–Sb, the film's atom first); contacts within 1.17 times their covalent radii and 0.7 Å of both atoms' shortest: Cu–Sb 3.1 per nm² at 2.49–2.52 Å, I–Al 3.1 per nm² at 2.67–2.82 Å", "structure": {"cell_A": [[4.359, 6.165, 0.0], [-17.438, 12.33, 0.0], [0.0, 0.0, 53.76]], "symbols": "Al Sb Al Sb Al Sb Al Sb Al Sb Al Sb Al Sb Al Sb Al Sb Al Sb Al Sb Al Sb Al Sb Al Sb Al Sb Al Sb Al Sb Al Sb Al Sb Al Sb Al Sb Al Sb Al Sb Al Sb Al Sb Al Sb Al Sb Al Sb Al Sb Al Sb Al Sb Al Sb Al Sb Al Sb Al Sb Al Sb Al Sb Al Sb Al Sb Al Sb Al Sb Al Sb Al Sb Al Sb Al Sb Al Sb Al Sb Al Sb Al Sb Al Sb Al Sb Al Sb Al Sb Al Sb Al Sb Al Sb Al Sb Al Sb Al Sb Al Sb Al Sb Al Sb Al Sb Al Sb Al Sb Al Sb Cu Cu I I Cu Cu I I Cu Cu I I Cu Cu I I Cu Cu I I Cu Cu I I Cu Cu I I Cu Cu I I Cu Cu I I Cu Cu I I Cu Cu I I Cu Cu I I Cu Cu I I Cu Cu I I Cu Cu I I Cu Cu I I Cu Cu I I Cu Cu I I Cu Cu I I Cu Cu I I Cu Cu I I Cu Cu I I Cu Cu I I Cu Cu I I Cu Cu I I Cu Cu I I Cu Cu I I", "substrate_atoms": 132, "positions_from_the_learned_potential_A": [[-13.08, 12.82, 7.34], [-10.9, 14.06, 6.53], [-10.9, 15.39, 8.86], [-13.08, 16.94, 9.0], [-13.08, 12.35, 11.16], [-10.9, 13.9, 11.11], [-10.9, 15.41, 13.32], [-13.08, 16.95, 13.32], [-13.08, 12.33, 15.5], [-10.9, 13.87, 15.5], [-10.9, 15.41, 17.68], [-13.08, 16.95, 17.68], [-13.08, 12.33, 19.86], [-10.9, 13.87, 19.86], [-10.9, 15.41, 22.04], [-13.08, 16.95, 22.04], [-13.14, 12.28, 24.22], [-10.96, 13.83, 24.23], [-10.98, 15.23, 26.51], [-13.16, 16.76, 26.33], [-13.22, 12.18, 28.34], [-11.08, 13.7, 28.73], [-8.73, 6.65, 7.34], [-6.54, 7.9, 6.53], [-6.54, 9.22, 8.86], [-8.72, 10.77, 9.0], [-8.72, 6.19, 11.16], [-6.54, 7.74, 11.11], [-6.54, 9.25, 13.32], [-8.72, 10.79, 13.32], [-8.72, 6.17, 15.5], [-6.54, 7.71, 15.5], [-6.54, 9.25, 17.68], [-8.72, 10.79, 17.68], [-8.72, 6.17, 19.86], [-6.54, 7.71, 19.86], [-6.54, 9.25, 22.04], [-8.72, 10.79, 22.04], [-8.72, 6.19, 24.19], [-6.54, 7.73, 24.21], [-6.56, 9.25, 26.41], [-8.76, 10.76, 26.38], [-8.68, 6.31, 28.41], [-6.51, 7.82, 28.64], [-8.73, 12.82, 7.34], [-10.9, 7.9, 6.53], [-10.9, 9.22, 8.86], [-13.08, 10.77, 9.0], [-8.72, 12.35, 11.16], [-10.9, 7.74, 11.11], [-10.9, 9.25, 13.32], [-13.08, 10.79, 13.32], [-8.72, 12.33, 15.5], [-10.9, 7.71, 15.5], [-10.9, 9.25, 17.68], [-13.08, 10.79, 17.68], [-8.72, 12.33, 19.86], [-10.9, 7.71, 19.86], [-10.9, 9.25, 22.04], [-13.08, 10.79, 22.04], [-8.75, 12.32, 24.22], [-6.55, 13.85, 24.18], [-10.9, 9.14, 26.41], [-13.14, 10.57, 26.28], [-8.76, 12.42, 28.46], [-10.9, 7.73, 28.66], [-4.37, 6.65, 7.34], [-2.18, 7.9, 6.53], [-2.18, 9.22, 8.86], [-4.36, 10.77, 9.0], [-4.36, 6.19, 11.16], [-2.18, 7.74, 11.11], [-2.18, 9.25, 13.32], [-4.36, 10.79, 13.32], [-4.36, 6.17, 15.5], [-2.18, 7.71, 15.5], [-2.18, 9.25, 17.68], [-4.36, 10.79, 17.68], [-4.36, 6.17, 19.86], [-2.18, 7.71, 19.86], [-2.18, 9.25, 22.04], [-4.36, 10.79, 22.04], [-4.32, 6.26, 24.14], [-2.11, 7.76, 24.22], [-2.1, 9.41, 26.33], [-4.37, 10.8, 26.35], [-4.21, 6.57, 28.26], [-2.08, 8.11, 28.6], [-0.01, 0.49, 7.34], [-15.26, 14.06, 6.53], [-15.26, 15.39, 8.86], [0.0, 4.61, 9.0], [-0.0, 0.02, 11.16], [-15.26, 13.9, 11.11], [-15.26, 15.41, 13.32], [0.0, 4.62, 13.32], [0.0, 0.0, 15.5], [-15.26, 13.87, 15.5], [-15.26, 15.41, 17.68], [0.0, 4.62, 17.68], [-17.44, 12.33, 19.86], [-15.26, 13.87, 19.86], [2.18, 3.08, 22.04], [0.0, 4.62, 22.04], [-13.09, 18.45, 24.23], [-15.3, 13.86, 24.23], [-15.36, 15.24, 26.52], [0.1, 4.73, 26.48], [-0.02, 0.29, 27.96], [-15.3, 13.75, 28.72], [-0.01, 6.65, 7.34], [-2.18, 1.73, 6.53], [-2.18, 3.06, 8.86], [-4.36, 4.61, 9.0], [-0.0, 6.19, 11.16], [-2.18, 1.57, 11.11], [-2.18, 3.08, 13.32], [-4.36, 4.62, 13.32], [0.0, 6.17, 15.5], [-2.18, 1.54, 15.5], [-2.18, 3.08, 17.68], [-4.36, 4.62, 17.68], [0.0, 6.17, 19.86], [-2.18, 1.54, 19.86], [-2.18, 3.08, 22.04], [-4.36, 4.62, 22.04], [0.07, 6.19, 24.23], [-2.13, 1.59, 24.24], [-2.1, 3.25, 26.35], [-4.28, 4.77, 26.3], [0.1, 6.64, 28.39], [-2.03, 1.84, 28.57], [3.17, 4.79, 45.98], [-12.06, 14.07, 45.98], [-9.93, 14.73, 47.23], [-14.17, 14.89, 47.22], [1.67, 2.68, 45.27], [-10.59, 16.18, 45.27], [-12.37, 11.66, 45.15], [-16.46, 12.05, 45.14], [3.62, 5.25, 43.34], [-12.35, 13.49, 43.34], [-10.19, 14.92, 43.05], [-14.44, 15.07, 43.05], [1.35, 2.23, 41.09], [-14.62, 10.48, 41.09], [-12.43, 11.94, 41.09], [-16.74, 12.02, 41.09], [3.53, 5.31, 39.03], [-12.44, 13.56, 39.03], [-10.25, 15.03, 39.03], [-14.56, 15.1, 39.03], [1.35, 2.23, 36.98], [-14.62, 10.48, 36.98], [-12.43, 11.94, 36.98], [-16.74, 12.02, 36.98], [3.75, 5.41, 34.72], [-12.21, 13.83, 35.17], [-10.05, 15.32, 34.74], [-14.41, 15.22, 35.11], [1.64, 2.6, 32.88], [-14.23, 10.97, 32.77], [-12.04, 12.48, 32.95], [-16.38, 12.38, 32.87], [2.45, 5.56, 32.62], [-12.13, 14.2, 30.97], [-13.42, 10.29, 30.34], [-14.1, 15.89, 31.22], [-8.45, 13.01, 45.98], [-6.25, 9.96, 45.98], [-4.12, 10.62, 47.23], [-8.36, 10.78, 47.22], [-9.96, 10.9, 45.27], [-4.78, 12.07, 45.27], [-6.56, 7.55, 45.15], [-10.65, 7.94, 45.14], [-8.0, 13.47, 43.34], [-6.54, 9.38, 43.34], [-4.37, 10.81, 43.05], [-8.63, 10.96, 43.05], [-10.28, 10.45, 41.09], [-8.81, 6.37, 41.09], [-6.62, 7.83, 41.09], [-10.93, 7.9, 41.09], [-8.1, 13.53, 39.03], [-6.63, 9.45, 39.03], [-4.44, 10.92, 39.03], [-8.75, 10.99, 39.03], [-10.28, 10.45, 36.98], [-8.81, 6.37, 36.98], [-6.62, 7.83, 36.98], [-10.93, 7.9, 36.98], [-8.1, 13.59, 34.92], [-6.65, 9.43, 34.92], [-4.48, 10.91, 34.91], [-8.73, 11.03, 34.91], [-10.31, 10.52, 32.85], [-8.76, 6.38, 32.85], [-6.56, 7.8, 32.85], [-10.85, 7.94, 32.89], [-10.95, 9.36, 30.62], [-6.49, 9.3, 30.67], [-4.35, 10.94, 30.77], [-8.68, 10.84, 30.74], [-2.64, 8.9, 45.98], [-0.44, 5.85, 45.98], [1.7, 6.51, 47.23], [-2.55, 6.67, 47.22], [-4.14, 6.79, 45.27], [1.04, 7.96, 45.27], [-0.75, 3.44, 45.15], [-4.83, 3.83, 45.14], [-2.19, 9.36, 43.34], [-0.73, 5.27, 43.34], [1.44, 6.7, 43.05], [-2.81, 6.85, 43.05], [-4.46, 6.34, 41.09], [-2.99, 2.26, 41.09], [-0.81, 3.72, 41.09], [-5.12, 3.79, 41.09], [-2.28, 9.42, 39.03], [-0.81, 5.34, 39.03], [1.37, 6.8, 39.03], [-2.94, 6.88, 39.03], [-4.46, 6.34, 36.98], [-2.99, 2.26, 36.98], [-0.81, 3.72, 36.98], [-5.12, 3.79, 36.98], [-2.52, 9.22, 35.18], [-0.96, 5.2, 34.85], [1.29, 6.59, 34.97], [-3.1, 6.67, 34.79], [-4.76, 5.9, 32.89], [1.21, 7.92, 32.66], [-1.0, 3.26, 33.04], [-1.01, 9.48, 33.07], [-2.06, 9.51, 30.69], [-2.1, 3.13, 30.72], [0.26, 6.06, 31.1], [-3.86, 5.14, 30.49]], "relaxed_positions_A": [[-13.08, 12.82, 7.34], [-10.9, 14.06, 6.53], [-10.9, 15.39, 8.86], [-13.08, 16.94, 9.0], [-13.08, 12.35, 11.16], [-10.9, 13.9, 11.11], [-10.9, 15.41, 13.32], [-13.08, 16.95, 13.32], [-13.08, 12.33, 15.5], [-10.9, 13.87, 15.5], [-10.9, 15.41, 17.68], [-13.08, 16.95, 17.68], [-13.08, 12.33, 19.86], [-10.9, 13.87, 19.86], [-10.9, 15.41, 22.04], [-13.08, 16.95, 22.04], [-13.13, 12.28, 24.23], [-10.95, 13.82, 24.23], [-10.98, 15.23, 26.5], [-13.17, 16.75, 26.34], [-13.23, 12.2, 28.35], [-11.09, 13.7, 28.73], [-8.73, 6.65, 7.34], [-6.54, 7.9, 6.53], [-6.54, 9.22, 8.86], [-8.72, 10.77, 9.0], [-8.72, 6.19, 11.16], [-6.54, 7.74, 11.11], [-6.54, 9.25, 13.32], [-8.72, 10.79, 13.32], [-8.72, 6.17, 15.5], [-6.54, 7.71, 15.5], [-6.54, 9.25, 17.68], [-8.72, 10.79, 17.68], [-8.72, 6.17, 19.86], [-6.54, 7.71, 19.86], [-6.54, 9.25, 22.04], [-8.72, 10.79, 22.04], [-8.72, 6.18, 24.19], [-6.54, 7.73, 24.21], [-6.56, 9.25, 26.4], [-8.76, 10.76, 26.4], [-8.69, 6.3, 28.41], [-6.51, 7.81, 28.63], [-8.73, 12.82, 7.34], [-10.9, 7.9, 6.53], [-10.9, 9.22, 8.86], [-13.08, 10.77, 9.0], [-8.72, 12.35, 11.16], [-10.9, 7.74, 11.11], [-10.9, 9.25, 13.32], [-13.08, 10.79, 13.32], [-8.72, 12.33, 15.5], [-10.9, 7.71, 15.5], [-10.9, 9.25, 17.68], [-13.08, 10.79, 17.68], [-8.72, 12.33, 19.86], [-10.9, 7.71, 19.86], [-10.9, 9.25, 22.04], [-13.08, 10.79, 22.04], [-8.75, 12.31, 24.22], [-6.55, 13.85, 24.19], [-10.91, 9.15, 26.41], [-13.15, 10.58, 26.3], [-8.76, 12.42, 28.48], [-10.9, 7.73, 28.67], [-4.37, 6.65, 7.34], [-2.18, 7.9, 6.53], [-2.18, 9.22, 8.86], [-4.36, 10.77, 9.0], [-4.36, 6.19, 11.16], [-2.18, 7.74, 11.11], [-2.18, 9.25, 13.32], [-4.36, 10.79, 13.32], [-4.36, 6.17, 15.5], [-2.18, 7.71, 15.5], [-2.18, 9.25, 17.68], [-4.36, 10.79, 17.68], [-4.36, 6.17, 19.86], [-2.18, 7.71, 19.86], [-2.18, 9.25, 22.04], [-4.36, 10.79, 22.04], [-4.32, 6.25, 24.14], [-2.11, 7.76, 24.22], [-2.1, 9.41, 26.33], [-4.37, 10.8, 26.36], [-4.21, 6.57, 28.27], [-2.07, 8.1, 28.61], [-0.01, 0.49, 7.34], [-15.26, 14.06, 6.53], [-15.26, 15.39, 8.86], [0.0, 4.61, 9.0], [-0.0, 0.02, 11.16], [-15.26, 13.9, 11.11], [-15.26, 15.41, 13.32], [0.0, 4.62, 13.32], [0.0, 0.0, 15.5], [-15.26, 13.87, 15.5], [-15.26, 15.41, 17.68], [0.0, 4.62, 17.68], [-17.44, 12.33, 19.86], [-15.26, 13.87, 19.86], [2.18, 3.08, 22.04], [0.0, 4.62, 22.04], [-13.09, 18.45, 24.22], [-15.3, 13.85, 24.23], [-15.35, 15.24, 26.51], [0.09, 4.73, 26.48], [0.01, 0.25, 27.99], [-15.31, 13.78, 28.75], [-0.01, 6.65, 7.34], [-2.18, 1.73, 6.53], [-2.18, 3.06, 8.86], [-4.36, 4.61, 9.0], [-0.0, 6.19, 11.16], [-2.18, 1.57, 11.11], [-2.18, 3.08, 13.32], [-4.36, 4.62, 13.32], [0.0, 6.17, 15.5], [-2.18, 1.54, 15.5], [-2.18, 3.08, 17.68], [-4.36, 4.62, 17.68], [0.0, 6.17, 19.86], [-2.18, 1.54, 19.86], [-2.18, 3.08, 22.04], [-4.36, 4.62, 22.04], [0.06, 6.19, 24.23], [-2.13, 1.59, 24.24], [-2.1, 3.24, 26.35], [-4.28, 4.77, 26.33], [0.1, 6.62, 28.4], [-2.02, 1.81, 28.57], [3.17, 4.79, 45.98], [-12.06, 14.08, 45.98], [-9.93, 14.73, 47.23], [-14.17, 14.89, 47.22], [1.67, 2.68, 45.27], [-10.59, 16.18, 45.27], [-12.37, 11.67, 45.15], [-16.46, 12.05, 45.14], [3.62, 5.26, 43.34], [-12.35, 13.49, 43.34], [-10.19, 14.92, 43.05], [-14.44, 15.07, 43.05], [1.35, 2.23, 41.09], [-14.62, 10.48, 41.09], [-12.43, 11.95, 41.09], [-16.74, 12.02, 41.09], [3.53, 5.31, 39.03], [-12.44, 13.56, 39.03], [-10.25, 15.03, 39.03], [-14.56, 15.1, 39.03], [1.35, 2.23, 36.98], [-14.62, 10.48, 36.98], [-12.43, 11.95, 36.98], [-16.74, 12.02, 36.98], [3.74, 5.44, 34.71], [-12.24, 13.82, 35.14], [-10.05, 15.32, 34.75], [-14.42, 15.24, 35.11], [1.64, 2.59, 32.87], [-14.2, 10.96, 32.77], [-12.04, 12.5, 32.94], [-16.35, 12.39, 32.9], [2.44, 5.61, 32.58], [-12.12, 14.22, 30.95], [-13.44, 10.29, 30.35], [-14.07, 15.92, 31.25], [-8.45, 13.01, 45.98], [-6.25, 9.97, 45.98], [-4.12, 10.62, 47.23], [-8.36, 10.78, 47.22], [-9.96, 10.9, 45.27], [-4.78, 12.07, 45.27], [-6.56, 7.56, 45.15], [-10.65, 7.94, 45.14], [-8.0, 13.48, 43.34], [-6.54, 9.38, 43.34], [-4.37, 10.81, 43.05], [-8.63, 10.96, 43.05], [-10.28, 10.45, 41.09], [-8.81, 6.37, 41.09], [-6.62, 7.84, 41.09], [-10.93, 7.91, 41.09], [-8.1, 13.54, 39.03], [-6.63, 9.45, 39.03], [-4.44, 10.92, 39.03], [-8.75, 10.99, 39.03], [-10.28, 10.45, 36.98], [-8.81, 6.37, 36.98], [-6.62, 7.84, 36.98], [-10.93, 7.91, 36.98], [-8.11, 13.59, 34.91], [-6.66, 9.44, 34.91], [-4.48, 10.92, 34.92], [-8.73, 11.03, 34.91], [-10.34, 10.51, 32.84], [-8.76, 6.41, 32.85], [-6.55, 7.81, 32.85], [-10.86, 7.95, 32.9], [-10.93, 9.36, 30.59], [-6.5, 9.29, 30.63], [-4.36, 10.94, 30.78], [-8.66, 10.87, 30.77], [-2.64, 8.9, 45.98], [-0.44, 5.86, 45.98], [1.7, 6.51, 47.23], [-2.55, 6.67, 47.22], [-4.14, 6.79, 45.27], [1.04, 7.96, 45.27], [-0.75, 3.45, 45.15], [-4.83, 3.83, 45.14], [-2.19, 9.37, 43.34], [-0.73, 5.27, 43.34], [1.44, 6.7, 43.05], [-2.81, 6.85, 43.05], [-4.46, 6.34, 41.09], [-2.99, 2.26, 41.09], [-0.81, 3.73, 41.09], [-5.12, 3.8, 41.09], [-2.28, 9.42, 39.03], [-0.81, 5.34, 39.03], [1.37, 6.81, 39.03], [-2.94, 6.88, 39.03], [-4.46, 6.34, 36.98], [-2.99, 2.26, 36.98], [-0.81, 3.73, 36.98], [-5.12, 3.8, 36.98], [-2.51, 9.24, 35.15], [-0.97, 5.2, 34.83], [1.29, 6.59, 34.98], [-3.09, 6.67, 34.8], [-4.76, 5.91, 32.89], [1.22, 7.94, 32.66], [-1.0, 3.25, 33.04], [-1.03, 9.5, 33.05], [-2.1, 9.51, 30.67], [-2.09, 3.13, 30.7], [0.24, 6.09, 31.13], [-3.8, 5.17, 30.52]], "largest_force_eV_per_A": 0.034}, "notes_on_the_results": {"warnings": ["The joined cell has rearranged, moving an atom of Cu in CuI by 2.6 Å, and another search could end elsewhere.", "Alone, the slab of CuI has rearranged, moving an atom of Cu by 1.4 Å. Its bare levels are that slab's, and the work is measured against it."]}, "run_times": ["structure search with the learned potential PET-MAD and D3 (240 atoms): 690 s on 16 vCPUs (AMD EPYC).", "r²SCAN+rVV10 potentials and edges of a bulk crystal in our DFT code, 2 runs (2 to 4 atoms): 6 to 8 s each on 16 vCPUs (AMD EPYC).", "HSE06 band edges of a bulk crystal in our DFT code, 2 runs (2 to 4 atoms): 8 to 15 s each on 16 vCPUs (AMD EPYC).", "r²SCAN+rVV10 relaxation of a slab in our DFT code, 3 runs (108 to 240 atoms): 133 to 1,402 s each on 16 vCPUs (Intel Xeon).", "r²SCAN+rVV10 single point of a slab in our DFT code (240 atoms): 364 s on 60 vCPUs (Intel Xeon).", "r²SCAN+rVV10 single point of a slab in our DFT code, 2 runs (108 to 132 atoms): 302 to 468 s each on 16 vCPUs (Intel Xeon)."]}